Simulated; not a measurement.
{"series": "Adsorption of aniline on hydroxylated HfO₂, beyond DFT", "what_changes": "its form and face", "about": "These values are gathered from the members' own records, and the series may have further members that aren't given here. A pair of members is compared in the methods that have both. The methods disagree on it if two put it in opposite orders, each by more than any stated margin, and it's otherwise too close to tell if one is within that margin. Signs are counted likewise. A percentage is null where the mean size is within the margin. Agreement between methods doesn't show that they're right.", "quantities": [{"quantity": "adsorption energy, in eV", "methods_and_checks": ["Plane-wave PAW DFT, with one adsorbate in a periodic slab's cell. A learned potential proposed the poses, r²SCAN+rVV10 relaxed the best, and the other functionals took its lowest structure, which they relaxed again on metals and left as it was elsewhere, so another form may be lower in them. Each value is for the lowest structure found in which the adsorbate stays whole, counted from the clean slab and the free adsorbate, and is negative for binding. A member that reacted in every start, or in effect in its lowest structure, is missing. Reactions weren't searched for and no barrier was calculated, so a member with no remark on a lower product may be only metastable too. Members can also differ in their cell, as each one's coverage shows, and unlike surfaces in their slab's thickness and in how fully they're ended. The methods beyond DFT are single points on r²SCAN+rVV10's structures. The RPA takes the whole slab and PBEsol's orbitals, and rSE adds renormalised single excitations. A CCSD(T)-corrected value is RPA+rSE's on the slab, or failing that r²SCAN+rVV10's, plus CCSD(T)'s difference from it on a capped cluster."], "members": [{"member": "hydroxylated monoclinic HfO₂(-111), with 2.3 terminal OH and 2.3 bridging OH per nm²", "note": "0.8 per nm²; N bonded to the surface's Hf at 2.41 Å, hydrogen-bonded; in r²SCAN+rVV10 its class is unchecked against measurements; in RPA+rSE its class is unchecked against measurements", "RPA+rSE": -1.76, "RPA": -1.59, "r²SCAN+rVV10": -1.69, "rev-vdW-DF2": -1.47, "RPBE-D3": -1.49, "HSE06-D3": -1.76, "ωB97M-V": -1.82}, {"member": "hydroxylated monoclinic HfO₂(001), with 7.6 bridging OH per nm²", "note": "0.9 per nm²; N bonded to the surface's Hf at 2.43 Å, hydrogen-bonded; in r²SCAN+rVV10 its class is unchecked against measurements; in RPA+rSE its class is unchecked against measurements", "RPA+rSE": -1.31, "RPA": -1.16, "r²SCAN+rVV10": -1.29, "rev-vdW-DF2": -1.11, "RPBE-D3": -1.1, "HSE06-D3": -1.35, "ωB97M-V": -1.35}, {"member": "amorphous HfO₂ with 6.7 OH per nm²", "note": "0.8 per nm²; N bonded to the surface's Hf at 2.46 Å, hydrogen-bonded, reaching below the outermost atoms; in r²SCAN+rVV10 its class is unchecked against measurements; in RPA+rSE its class is unchecked against measurements", "RPA+rSE": -1.38, "RPA": -1.16, "r²SCAN+rVV10": -1.37, "rev-vdW-DF2": -1.15, "RPBE-D3": -1.23, "HSE06-D3": -1.51, "ωB97M-V": -1.47}], "agreement": {"margin": 0.05, "all methods": {"on_each_member's_sign": {"agree": 3, "disagree": 0}, "on_each_pair's_order": {"agree": 2, "disagree": 0, "too_close_to_tell": 1}}, "RPA against RPA+rSE": {"on_each_member's_sign": {"agree": 3, "disagree": 0}, "on_each_pair's_order": {"agree": 2, "disagree": 0, "too_close_to_tell": 1}, "mean_difference": 0.18, "mean_absolute_difference_as_percent_of_the_mean_size": 12.1, "mean_absolute_difference_in_changes_between_members_as_percent_of_their_mean_size": 15.6}, "r²SCAN+rVV10 against RPA+rSE": {"on_each_member's_sign": {"agree": 3, "disagree": 0}, "on_each_pair's_order": {"agree": 3, "disagree": 0}, "mean_difference": 0.0333, "mean_absolute_difference_as_percent_of_the_mean_size": 2.2, "mean_absolute_difference_in_changes_between_members_as_percent_of_their_mean_size": 13.3}, "rev-vdW-DF2 against RPA+rSE": {"on_each_member's_sign": {"agree": 3, "disagree": 0}, "on_each_pair's_order": {"agree": 2, "disagree": 0, "too_close_to_tell": 1}, "mean_difference": 0.24, "mean_absolute_difference_as_percent_of_the_mean_size": 16.2, "mean_absolute_difference_in_changes_between_members_as_percent_of_their_mean_size": 20.0}, "RPBE-D3 against RPA+rSE": {"on_each_member's_sign": {"agree": 3, "disagree": 0}, "on_each_pair's_order": {"agree": 3, "disagree": 0}, "mean_difference": 0.21, "mean_absolute_difference_as_percent_of_the_mean_size": 14.2, "mean_absolute_difference_in_changes_between_members_as_percent_of_their_mean_size": 26.7}, "HSE06-D3 against RPA+rSE": {"on_each_member's_sign": {"agree": 3, "disagree": 0}, "on_each_pair's_order": {"agree": 3, "disagree": 0}, "mean_difference": -0.0567, "mean_absolute_difference_as_percent_of_the_mean_size": 3.8, "mean_absolute_difference_in_changes_between_members_as_percent_of_their_mean_size": 28.9}, "ωB97M-V against RPA+rSE": {"on_each_member's_sign": {"agree": 3, "disagree": 0}, "on_each_pair's_order": {"agree": 3, "disagree": 0}, "mean_difference": -0.0633, "mean_absolute_difference_as_percent_of_the_mean_size": 4.3, "mean_absolute_difference_in_changes_between_members_as_percent_of_their_mean_size": 11.1}}}]}